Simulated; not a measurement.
{"formula": "Na3NbF8", "space_group": "C2/c", "property": "orbital make-up of the electronic states", "method": {"name": "r²SCAN, with Löwdin's projections of the states", "program": "our DFT code", "known_error": "In our tests on 61 crystals, our DFT code and VASP agreed within 0.05 eV on a centre and 1 point on a share nine times in ten, but another choice of orbitals often changes a share by 10 to 60% of itself, and typically moves a centre by 0.1 eV, or by 0.3 for an early metal's d and 0.7 for a metal's p."}, "notes": ["Our DFT code projects the states on free atoms' orbitals, made orthogonal by Löwdin's method, and our own script averages over energy, so counts and shares are approximate.", "A shell's centre is the mean energy of the middle 80% of its filled states, over all its element's atoms, and its marks are the means around their 10% and 90% points. Its count includes its share of the bonds, so a formally empty shell has one too.", "What a shell has below the lowest energy that is counted, as in the 2s bands of N, O and F, is left out, so its count can be short.", "Energies are from the valence-band top, and states are counted down to −12 eV. A shell may have gaps between its marks, so its centre is a mean and needn't be a level. Weight in a distant band can pull a mark far out, and the centre too.", "The shares of the highest filled and the lowest empty state are means over any states that are degenerate with them. Those within 0.3 eV can differ, since a flatter band nearby can outweigh that state.", "The rest of the states lies in shells that aren't named, such as most elements' outer s, or in no orbital, as between the atoms. Most metals' empty p shells aren't projected on, so their neighbours' counts and shares take in part of that weight.", "The remaining notes are on the crystal's structure and ground state.", "The gap of a halide in r²SCAN is typically 25 to 35% too narrow, by our tests."], "values": {"filled_shells": {"Nb 4d": {"electrons_per_atom": 2.1, "centre_eV": -3.65, "lower_mark_eV": -3.9, "upper_mark_eV": -3.0}, "F 2p": {"electrons_per_atom": 5.6, "centre_eV": -1.74, "lower_mark_eV": -3.7, "upper_mark_eV": -0.4}}, "shares_within_0.3_eV_of_the_valence_band_top_percent": {"F 2p": 100}, "shares_within_0.3_eV_of_the_conduction_band_bottom_percent": {"Nb 4d": 75, "F 2p": 20, "the rest": 6}, "shares_of_the_highest_filled_state_percent": {"F 2p": 100}, "shares_of_the_lowest_empty_state_percent": {"Nb 4d": 73, "F 2p": 18, "the rest": 8}}, "structure": {"cell": {"a": 11.506, "b": 5.34, "c": 11.068, "beta": 120.8}, "sites": [["Na", "4c", 0.25, 0.25, 0], ["Na", "8f", 0.1354, 0.2425, 0.6008], ["Nb", "4e", 0, 0.3165, 0.25], ["F", "8f", 0.0573, 0.4605, 0.9173], ["F", "8f", 0.0619, 0.1287, 0.1384], ["F", "8f", 0.1564, 0.1105, 0.3912], ["F", "8f", 0.1683, 0.4871, 0.7861]], "relaxed_in": "r²SCAN", "starting_structure": "a guess, made by putting other elements into another crystal's structure, and relaxing or resizing it with learned potentials"}, "ground_state": {"method": "r²SCAN", "program": "our DFT code", "energy_above_hull_meV_per_atom": 0, "magnetic_order": "none"}, "run_times": {"this_property": ["Our DFT code, r²SCAN single point with density of states (24 atoms, 6×6×6 k-mesh, 12×12×12 k-mesh for the density of states): 1.7 min on 16 vCPUs (Intel Xeon)."]}}